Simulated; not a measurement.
{"property": "wetting of a surface by a metal: the energies of its first pseudomorphic layers", "metal": "Nb", "substrate": "bare TiN(100)", "series": ["Whole layers on bare TiN(100), by the metal", "Whole layers of Nb, by the substrate"], "slab": "The slab was cut from the bulk crystal, with 8 atomic layers. The lowest 2 are held at the bulk's places. Its cell has 16 atoms. ", "method": "Plane-wave PAW DFT, with a dipole correction, a 16×16 k-mesh shifted off Γ and 0.15 eV of Gaussian smearing, from which the energies are extrapolated to none. r²SCAN+rVV10 (cutoff 510 eV) chose the structures. PBEsol (510 eV), rev-vdW-DF2 (510 eV) and RPBE (510 eV) relaxed those again wherever they give a value, with no wider search. All are on r²SCAN+rVV10's lattice. In the DFT code each final energy had a search for lower electronic states with collinear spins, which doesn't try every magnetic order. There is no spin–orbit, zero-point or thermal term, and no vibrations were calculated. The free atom is in each method's lowest state, which needn't be the real atom's.", "search": "Each layer has one atom in the face's smallest cell. It was relaxed from several symmetric places on each of the lowest stacks so far. Each method then relaxed the best again from a shifted start with no symmetry, while the other places may be saddles. The face's smallest cell allows nothing with a longer period, such as a slightly denser or looser layer, a dislocation, a ripple, or an alloy or antiferromagnetic order within a layer, any of which could lie lower. The clean face is unreconstructed too, which favours wetting where the real one reconstructs.", "definitions": "A layer's energy is the best stack's with it less the best without it, for each atom, over the unstrained bulk metal. If the first is negative, a whole layer is lower than large islands on this bare surface, so the metal wets it in equilibrium. If it's positive, this pseudomorphic layer alone doesn't wet.", "known_errors": "This method missed our own mark against measurements. In r²SCAN+rVV10 the first layer's sign gave the observed growth in 29 of 35 pairs, and wrongly said 'wets' in 1 and 'does not wet' in 5, while guessing that metals alone are wetted gets 29. Most of the latter misses are cobalt's. Real growth needn't be in equilibrium, and no nitride or carbide was among those pairs. On twelve of their own faces, metals' layers, which should be zero, were within 0.04 eV of it (about 1% of their cohesive energies). The smallest cell can hold a layer that isn't stable. ", "doubts": ["Some of these results are doubtful; see the notes after them."], "layers'_energies_over_the_bulk_metal_eV": {"layer 1": {"r²SCAN+rVV10": 0.7, "PBEsol": 0.73, "rev-vdW-DF2": 0.69, "RPBE": 0.8}, "layer 2": {"r²SCAN+rVV10": 0.2, "PBEsol": 0.21, "rev-vdW-DF2": 0.18, "RPBE": 0.14}, "layer 3": {"r²SCAN+rVV10": 0.22, "PBEsol": 0.21, "rev-vdW-DF2": 0.22, "RPBE": 0.22}}, "agreement_on_the_sign": {"layer 1": "all 4 methods agree", "layer 2": "all 4 methods agree", "layer 3": "all 4 methods agree"}, "first_layer's_change_of_the_surface_energy_J_per_m2": {"r²SCAN+rVV10": 1.25, "PBEsol": 1.3, "rev-vdW-DF2": 1.25, "RPBE": 1.44}, "first_layer's_binding_against_free_atoms_eV": {"r²SCAN+rVV10": 6.06, "PBEsol": 6.98, "rev-vdW-DF2": 6.65, "RPBE": 5.59}, "free_atom's_unpaired_electrons": {"r²SCAN+rVV10": 5.0, "PBEsol": 5.0, "rev-vdW-DF2": 5.0, "RPBE": 5.0}, "bulk_metal_cohesive_energy_eV": {"r²SCAN+rVV10": 6.76, "PBEsol": 7.7, "rev-vdW-DF2": 7.34, "RPBE": 6.39}, "in_r²SCAN+rVV10": {"surface_cell_ang": [[2.485, -1.657], [1.657, 2.485]], "bulk_metal": "bcc, with a = 3.294 Å", "principal_strains_of_the_layers_percent": {"against its own bcc (100)": [-9.3, -9.3], "against fcc (100) at the same volume per atom": [1.8, 1.8]}, "clean_slab": {"work_function_eV": 2.85}, "with 1 layer": {"neighbours_beneath_from_the_first_layer_up": ["1 N at 2.08 Å, and straight above N at a depth of 2.08 Å"], "top_layer's_other_places_over_this_one_eV": {"2 N at 2.35 Å and 2 Ti at 2.66 Å": 1.21}, "bader_charges_from_the_first_layer_up_e": [0.2], "Hirshfeld_moments_from_the_first_layer_up_muB": [0.0], "top_layer's_d_band_centre_within_-10_to_8_eV_of_the_Fermi_level_eV": 0.66, "work_function_eV": 4.52, "atoms_ang": ["Ti 0.000 0.000 2.000", "N 2.071 0.414 2.000", "N 0.000 0.000 4.112", "Ti 2.071 0.414 4.112", "Ti 0.000 0.000 6.219", "N 2.071 0.414 6.232", "N 0.000 0.000 8.325", "Ti 2.071 0.414 8.354", "Ti 0.000 0.000 10.453", "N 2.071 0.414 10.442", "N 0.000 0.000 12.569", "Ti 2.071 0.414 12.527", "Ti 0.000 0.000 14.680", "N 2.072 0.414 14.669", "Ti 2.071 0.414 16.753", "N 0.000 0.000 16.767", "Nb 0.000 0.000 18.848"]}, "with 2 layers": {"neighbours_beneath_from_the_first_layer_up": ["1 N at 2.16 Å, and straight above N at a depth of 2.16 Å", "1 Nb at 2.67 Å and 2 Nb at 2.96 Å"], "bader_charges_from_the_first_layer_up_e": [0.36, -0.14], "Hirshfeld_moments_from_the_first_layer_up_muB": [0.0, 0.0], "top_layer's_d_band_centre_within_-10_to_8_eV_of_the_Fermi_level_eV": 0.78, "work_function_eV": 4.39, "atoms_ang": ["Ti 0.000 0.000 2.000", "N 2.071 0.414 2.000", "N 0.000 0.000 4.112", "Ti 2.071 0.414 4.112", "Ti 0.001 0.000 6.222", "N 2.072 0.414 6.232", "N 0.002 0.000 8.317", "Ti 2.073 0.414 8.366", "Ti 0.003 0.000 10.432", "N 2.074 0.414 10.457", "N 0.003 -0.001 12.564", "Ti 2.074 0.413 12.535", "Ti 0.004 -0.001 14.703", "N 2.075 0.413 14.662", "Ti 2.077 0.413 16.725", "N 0.012 0.000 16.783", "Nb 2.532 -1.650 18.938", "Nb 4.986 -1.156 20.976"]}, "with 3 layers": {"neighbours_beneath_from_the_first_layer_up": ["1 N at 2.14 Å, and straight above N at a depth of 2.14 Å", "1 Nb at 2.79 Å, 2 Nb at 3.04 Å and 1 Nb at 3.27 Å", "1 Nb at 2.47 Å"], "bader_charges_from_the_first_layer_up_e": [0.27, 0.04, -0.09], "Hirshfeld_moments_from_the_first_layer_up_muB": [0.0, 0.0, 0.0], "top_layer's_d_band_centre_within_-10_to_8_eV_of_the_Fermi_level_eV": 0.76, "work_function_eV": 4.28, "atoms_ang": ["Ti 0.000 0.000 2.000", "N 2.071 0.414 2.000", "N 0.000 0.000 4.112", "Ti 2.071 0.414 4.112", "Ti 0.000 0.000 6.230", "N 2.071 0.414 6.231", "N 0.001 0.000 8.325", "Ti 2.072 0.414 8.360", "Ti 0.001 0.000 10.438", "N 2.072 0.414 10.460", "N 0.002 0.000 12.565", "Ti 2.072 0.414 12.550", "Ti 0.003 0.000 14.693", "N 2.074 0.414 14.671", "Ti 2.076 0.415 16.731", "N 0.009 0.001 16.791", "Nb 2.521 -1.650 18.928", "Nb 4.926 -1.170 21.090", "Nb 7.522 -0.650 22.992"]}}, "notes_on_the_results": {"doubts": ["The program questioned the state or energy of the free atom in PBEsol (fractionally_occupied_shell) and the free atom in rev-vdW-DF2 (fractionally_occupied_shell)."]}, "run_times": ["r²SCAN+rVV10 relaxation of a clean slab (16 atoms): 395 s on 16 vCPUs (Intel Xeon).", "r²SCAN+rVV10 relaxation of whole layers, with the search for lower states, in the DFT code, 7 runs (17 to 19 atoms): 205 to 841 s each on 16 vCPUs (AMD EPYC, Intel Xeon).", "r²SCAN+rVV10 relaxation of whole layers from a shifted start, with no symmetry, in the DFT code, 7 runs (17 to 19 atoms): 70 to 385 s each on 16 vCPUs (AMD EPYC, Intel Xeon).", "PBEsol relaxation of a clean slab (16 atoms): 13 s on 16 vCPUs (AMD EPYC).", "PBEsol relaxation of whole layers, with the search for lower states, in the DFT code, 3 runs (17 to 19 atoms): 155 to 203 s each on 16 vCPUs (AMD EPYC, Intel Xeon).", "PBEsol relaxation of whole layers from a shifted start, with no symmetry, in the DFT code, 3 runs (17 to 19 atoms): 78 to 97 s each on 16 vCPUs (AMD EPYC, Intel Xeon).", "rev-vdW-DF2 relaxation of a clean slab (16 atoms): 37 s on 16 vCPUs (Intel Xeon).", "rev-vdW-DF2 relaxation of whole layers, with the search for lower states, in the DFT code, 3 runs (17 to 19 atoms): 108 to 166 s each on 16 vCPUs (AMD EPYC).", "rev-vdW-DF2 relaxation of whole layers from a shifted start, with no symmetry, in the DFT code, 3 runs (17 to 19 atoms): 62 to 173 s each on 16 vCPUs (AMD EPYC, Intel Xeon).", "RPBE relaxation of a clean slab (16 atoms): 23 s on 16 vCPUs (AMD EPYC).", "RPBE relaxation of whole layers, with the search for lower states, in the DFT code, 3 runs (17 to 19 atoms): 171 to 235 s each on 16 vCPUs (AMD EPYC, Intel Xeon).", "RPBE relaxation of whole layers from a shifted start, with no symmetry, in the DFT code, 3 runs (17 to 19 atoms): 49 to 181 s each on 16 vCPUs (AMD EPYC, Intel Xeon).", "r²SCAN+rVV10 single point of a clean slab, with the search for lower states, in the DFT code (16 atoms): 161 s on 16 vCPUs (AMD EPYC).", "r²SCAN+rVV10 states of a free atom in the DFT code (1 atoms): 89 s on 8 vCPUs (AMD EPYC).", "r²SCAN+rVV10 relaxation of a bulk metal in the DFT code (1 atoms): 17 s on 8 vCPUs (AMD EPYC).", "PBEsol single point of a clean slab, with the search for lower states, in the DFT code (16 atoms): 175 s on 16 vCPUs (Intel Xeon).", "PBEsol states of a free atom in the DFT code (1 atoms): 17 s on 8 vCPUs (AMD EPYC).", "PBEsol relaxation of a bulk metal in the DFT code (1 atoms): 14 s on 8 vCPUs (AMD EPYC).", "rev-vdW-DF2 single point of a clean slab, with the search for lower states, in the DFT code (16 atoms): 163 s on 16 vCPUs (Intel Xeon).", "rev-vdW-DF2 states of a free atom in the DFT code (1 atoms): 48 s on 8 vCPUs (AMD EPYC).", "rev-vdW-DF2 relaxation of a bulk metal in the DFT code (1 atoms): 13 s on 8 vCPUs (AMD EPYC).", "RPBE single point of a clean slab, with the search for lower states, in the DFT code (16 atoms): 134 s on 16 vCPUs (AMD EPYC).", "RPBE states of a free atom in the DFT code (1 atoms): 28 s on 8 vCPUs (AMD EPYC).", "RPBE relaxation of a bulk metal in the DFT code (1 atoms): 11 s on 8 vCPUs (AMD EPYC)."]}